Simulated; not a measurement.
{"series": "Adsorption of the hydrogen halides on Ge(100)-(2×1), with one SH and one H on each dimer, and every SH on the same side of the row", "what_changes": "the halogen", "about": "These values are gathered from the members' own records, and the series may have further members that aren't given here. A pair of members is compared in the methods that have both. The methods disagree on it if two put it in opposite orders, each by more than any stated margin, and it's otherwise too close to tell if one is within that margin. Signs are counted likewise. A percentage is null where the mean size is within the margin. Agreement between methods doesn't show that they're right.", "quantities": [{"quantity": "adsorption energy, in eV", "methods_and_checks": ["Plane-wave PAW DFT, with one adsorbate in a periodic slab's cell. A learned potential proposed the poses, r²SCAN+rVV10 relaxed the best, and the other functionals took its lowest structure, which they relaxed again on metals and left as it was elsewhere, so another form may be lower in them. Each value is for the lowest structure found in which the adsorbate stays whole, counted from the clean slab and the free adsorbate, and is negative for binding. A member that reacted in every start, or in effect in its lowest structure, is missing. Reactions weren't searched for and no barrier was calculated, so a member with no remark on a lower product may be only metastable too. Members can also differ in their cell, as each one's coverage shows, and unlike surfaces in their slab's thickness and in how fully they're ended."], "members": [{"member": "HF", "note": "0.8 per nm²; hydrogen-bonded, reaching below the outermost atoms; its class is unchecked against measurements", "r²SCAN+rVV10": -0.55, "rev-vdW-DF2": -0.48, "RPBE-D3": -0.42, "HSE06-D3": -0.46, "ωB97M-V": -0.49}, {"member": "HCl", "note": "0.8 per nm²; hydrogen-bonded; its class is unchecked against measurements", "r²SCAN+rVV10": -0.34, "rev-vdW-DF2": -0.33, "RPBE-D3": -0.32, "HSE06-D3": -0.36, "ωB97M-V": -0.25}, {"member": "HBr", "note": "0.8 per nm²; hydrogen-bonded; its class is unchecked against measurements", "r²SCAN+rVV10": -0.35, "rev-vdW-DF2": -0.33, "RPBE-D3": -0.34, "HSE06-D3": -0.39, "ωB97M-V": -0.22}], "agreement": {"margin": 0.05, "all methods": {"on_each_member's_sign": {"agree": 3, "disagree": 0}, "on_each_pair's_order": {"agree": 2, "disagree": 0, "too_close_to_tell": 1}}, "rev-vdW-DF2 against r²SCAN+rVV10": {"on_each_member's_sign": {"agree": 3, "disagree": 0}, "on_each_pair's_order": {"agree": 2, "disagree": 0, "too_close_to_tell": 1}, "mean_difference": 0.0333, "mean_absolute_difference_as_percent_of_the_mean_size": 8.1, "mean_absolute_difference_in_changes_between_members_as_percent_of_their_mean_size": 28.6}, "RPBE-D3 against r²SCAN+rVV10": {"on_each_member's_sign": {"agree": 3, "disagree": 0}, "on_each_pair's_order": {"agree": 2, "disagree": 0, "too_close_to_tell": 1}, "mean_difference": 0.0533, "mean_absolute_difference_as_percent_of_the_mean_size": 12.9, "mean_absolute_difference_in_changes_between_members_as_percent_of_their_mean_size": 57.1}, "HSE06-D3 against r²SCAN+rVV10": {"on_each_member's_sign": {"agree": 3, "disagree": 0}, "on_each_pair's_order": {"agree": 2, "disagree": 0, "too_close_to_tell": 1}, "mean_difference": 0.01, "mean_absolute_difference_as_percent_of_the_mean_size": 12.1, "mean_absolute_difference_in_changes_between_members_as_percent_of_their_mean_size": 61.9}, "ωB97M-V against r²SCAN+rVV10": {"on_each_member's_sign": {"agree": 3, "disagree": 0}, "on_each_pair's_order": {"agree": 2, "disagree": 0, "too_close_to_tell": 1}, "mean_difference": 0.0933, "mean_absolute_difference_as_percent_of_the_mean_size": 22.6, "mean_absolute_difference_in_changes_between_members_as_percent_of_their_mean_size": 33.3}}}]}